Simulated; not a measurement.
{"formula": "RbK2CmV2O8", "space_group": "P-3m1", "property": "magnetic ground state among collinear orders", "method": {"name": "r²SCAN", "program": "dft", "known_error": "On compounds of Ce, Yb and the actinides in our tests, it told rightly whether a magnet has a net moment or is an antiferromagnet in 29 of 41, and gave moments to 30 of 43 that have no magnetic order."}, "notes": ["The moments are spins alone, and a site's is that within a sphere whose radius is about 0.4 of its atom's shortest bond.", "The values with spin–orbit coupling rest on a further run, with no atom moved and the spins started along c. All the others leave it out.", "Nearly all the compounds of Cm from which the hull is built are copies of like elements' compounds, so a missing competing phase is likelier than usual.", "The gap in r²SCAN is typically 20 to 30% too narrow, by our tests.", "With spin–orbit coupling a gap in r²SCAN is usually too narrow, so it needn't be nearer the real one than the gap without.", "The nearest spins form triangles, whose three spins can't all be opposed. So a non-collinear order, which this search leaves out, may be lower."], "caution": "Some of these results are doubtful; see the notes after them.", "structure": {"cell": {"a": 6.021, "c": 7.688}, "sites": [["Rb", "1a", 0, 0, 0], ["K", "2d", "1/3", "2/3", 0.3105], ["Cm", "1b", 0, 0, 0.5], ["V", "2d", "1/3", "2/3", 0.7608], ["O", "2d", "1/3", "2/3", 0.9753], ["O", "6i", 0.1777, 0.8223, 0.6808]], "relaxed_in": "r²SCAN", "starting_structure": "a guess, made by putting other elements into another crystal's structure, with its cell estimated from like compounds, by learned potentials and a fit to DFT's volumes"}, "values": {"magnetic_order": "antiferromagnetic", "kind_of_order_is_decided_in_this_method": true, "net_moment_μB_per_formula_unit": 0.0, "site_moments_μB": {"Cm": [6.34, -6.34]}, "with_spin_orbit": {"sizes_of_spin_moments_μB": {"Cm": 6.16}}, "without_it_on_the_same_k_points": {"sizes_of_spin_moments_μB": {"Cm": 6.34}}, "list_of_orders": [{"order": "the ground state's order (spins opposed in 2/3 of the Cm–Cm pairs at 6.02 Å and all at 7.69 Å)", "energy_meV_per_magnetic_atom": -1.8}, {"order": "spins opposed in 2/3 of the Cm–Cm pairs at 6.02 Å and none at 7.69 Å", "energy_meV_per_magnetic_atom": -1.8}, {"order": "parallel spins", "energy_meV_per_magnetic_atom": 0}, {"order": "spins opposed in none of the Cm–Cm pairs at 6.02 Å and all at 7.69 Å", "energy_meV_per_magnetic_atom": 0.0}]}, "ground_state": {"method": "r²SCAN", "program": "dft", "energy_above_hull_meV_per_atom": 10}, "notes_on_the_results": {"notes": ["By their coarse meshes of k-points, the list's energies can be several meV off.", "Spins are opposed in 2/3 of the Cm–Cm pairs at 6.02 Å and in all at 7.69 Å. The spins form alternating (011) layers, 4.3 Å apart. With its spins parallel, the net moment is 7.00 μB per formula unit, which counts the spin outside the spheres too.", "This is the lowest state found from four collinear starts. The list's distances and energies, per Cm, are from rougher runs with fewer k-points, on the structure relaxed from parallel spins. With the full k-points, and relaxed only where that promised a gain, this state lies 1.8 meV per Cm below parallel spins. Relaxing this order promised next to no gain, so its structure is the one to which the parallel start relaxed."]}}